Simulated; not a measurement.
{"material": "Fdd2 Sr₃P₄(110) on Fd-3m Ge(100)", "family": "junctions of semiconductors and insulators", "design": {"substrate": "Ge", "film": "Sr3P4", "fit": 1}, "method": "One abrupt interface between two stoichiometric slabs in vacuum, at 0 K, with the film strained to the substrate. Indices are on the axes of each space group's standard setting. Each crystal was relaxed beforehand in r²SCAN+rVV10 in VASP. The learned potential PET-MAD ranked its faces and endings, and with D3 chose the arrangement, and but for magnetic metals and some other magnets set the film's thinning and inner displacements and each slab's far face, which DFT holds as they are. r²SCAN+rVV10 in our DFT code (PAW, 480 eV, dipole correction) relaxed up to 6 Å on each side of the interface, and the same atoms of each slab alone, for up to three pairs of endings. The values are those of the pair with the highest work of separation less the cost of its two cuts, which is the potential's less what the bare slabs gain in DFT. Band edges are those of the unstrained bulk crystals in HSE06, plus any spin–orbit shift from r²SCAN in VASP, lined up by the atoms' potentials in each slab's middle, and followed to the interface along any field there.", "check_against_measurements": {"summary": "The valence offsets were compared with published measurements on 103 pairs, whatever face was measured, and the conduction offsets on 40, many of them derived from measured gaps. They were 0.91 and 0.93 eV off (root mean square). Half of the valence offsets were within 0.38 eV, but 19 missed by over 1 eV, and the worst by 3.9 eV. Sorted afterwards, those with a face that is said to be made neutral by a partly filled plane, or with a warning of a field, did no better than predicting no change, and those with a gap of over 6 eV were about 1.2 eV off. The work and the dipole are unchecked. About a fifth of the library was added after this comparison: most of its magnets, ordered alloys and semimetals, every crystal of over 24 atoms, and those with Pr, Nd or a noble gas.", "properties": {"valence offset": {"bar": "missed, with a mean error in a change of 0.92 eV, against a bar of 0.35 and 1.76 for predicting no change", "least_change_taken_as_resolved": "0.95 eV"}, "conduction offset": {"bar": "missed, with a mean error in a change of 0.70 eV, against a bar of 0.35 and 1.42 for predicting no change", "least_change_taken_as_resolved": "0.95 eV"}}}, "known_limit": "Our DFT code often warns that a k-mesh, which is shifted off Γ, lacks the crystal's symmetry. For 107 bulk crystals with that warning, the HSE06 gaps were within 0.1 eV of VASP's. Its effect on the slabs is untested.", "warnings": ["Nothing tests how far the two crystals would react in time, or whether this interface could be grown. Other faces, endings or oxygen contents can give very different values."], "substrate": {"formula": "Ge", "space_group": "Fd-3m", "lattice_lengths_A": [5.658, 5.658, 5.658], "face": "(100)", "cells_in_the_ending": 1, "outer_planes_before_relaxing": "Ge, Ge at 1.4 Å, Ge at 2.8 Å", "hse06_gap_eV": 0.67, "r2scan_rvv10_gap_without_spin_orbit_coupling_eV": 0.44, "spin_orbit_coupling_included": true, "bare_ionisation_energy_eV": 4.52, "bare_electron_affinity_eV": 3.85}, "film": {"formula": "Sr3P4", "space_group": "Fdd2", "lattice_lengths_A": [14.271, 17.356, 5.837], "face": "(110)", "cells_in_the_ending": 1, "outer_planes_before_relaxing": "P, Sr₂ at 0.7 Å, P₃ at 1.7 Å, Sr₂ at 2.6 Å", "on_the_relaxed_bare_face": "each element's outermost atom lies at a depth of 0.0 Å for P and 0.7 Å for Sr", "note": "The lattice lengths are the unstrained crystal's, and the bare levels the strained film's.", "hse06_gap_eV": 1.5, "r2scan_rvv10_gap_without_spin_orbit_coupling_eV": 1.08, "spin_orbit_coupling_included": true, "bare_ionisation_energy_eV": 3.91, "bare_electron_affinity_eV": 2.41}, "fit": "1 cell of Sr₃P₄(110) on 4 of Ge(100), with [001] along [001], in 64.0 Å² and 128 atoms; the film is strained by +0.7% and −3.1% in the plane and +0.9% along its normal", "values": {"valence_offset_eV": -0.88, "conduction_offset_eV": -0.05, "work_of_separation_J_per_m2": 1.13, "shortest_distance_across_A": 2.3, "interface_dipole_eV": -1.49, "alignment": "between types I and II, as the two conduction edges are nearly level"}, "standard_errors": {}, "definitions": {"valence_offset_eV": "The film's valence edge less the substrate's.", "conduction_offset_eV": "The film's conduction edge less the substrate's.", "work_of_separation_J_per_m2": "The energy to part the interface into two relaxed slabs, with the film still strained.", "shortest_distance_across_A": "The shortest distance between an atom of the substrate and one of the film.", "interface_dipole_eV": "How far joining raises the film's levels against the substrate's, from where a common vacuum level puts them."}, "search": ["the learned potential PET-MAD, with D3's dispersion, relaxed 32 placings, and has a work of separation of 1.21 J/m² for this one", "Ge ends, before relaxing and in one cell of its face, in Ge, Ge at 1.4 Å, Ge at 2.8 Å", "Sr₃P₄ ends, before relaxing and in one cell of its face, in P, Sr₂ at 0.7 Å, P₃ at 1.7 Å, Sr₂ at 2.6 Å", "the far face of Ge, away from the interface, is capped with hydrogen, which the count of atoms includes"], "other_endings": [], "bonding": "shortest distance across 2.30 Å (P–Ge, the film's atom first); contacts within 1.17 times their covalent radii and 0.7 Å of both atoms' shortest: P–Ge 1.6 per nm² at 2.30 Å, Sr–Ge 10.9 per nm² at 2.99–3.66 Å", "structure": {"cell_A": [[4.001, 4.001, 0.0], [-8.002, 8.002, 0.0], [0.0, 0.0, 60.48]], "symbols": "Ge Ge Ge Ge Ge Ge Ge Ge Ge Ge Ge Ge Ge Ge Ge Ge H H Ge Ge Ge Ge Ge Ge Ge Ge Ge Ge Ge Ge Ge Ge Ge Ge H H Ge Ge Ge Ge Ge Ge Ge Ge Ge Ge Ge Ge Ge Ge Ge Ge H H Ge Ge Ge Ge Ge Ge Ge Ge Ge Ge Ge Ge Ge Ge Ge Ge H H P Sr Sr P P P Sr Sr P P P Sr Sr P P Sr Sr P P P Sr Sr P P P Sr Sr P P Sr Sr P P P Sr Sr P P P Sr Sr P P Sr Sr P P P Sr Sr P P P Sr Sr P", "substrate_atoms": 72, "positions_from_the_learned_potential_A": [[-4.0, 6.01, 8.53], [-4.0, 4.01, 9.91], [-2.0, 4.01, 11.32], [-2.0, 6.01, 12.74], [-4.0, 6.0, 14.16], [-4.0, 8.0, 15.57], [-2.0, 8.0, 16.99], [-2.0, 6.0, 18.4], [-4.0, 6.0, 19.82], [-4.0, 4.0, 21.23], [-2.0, 4.0, 22.65], [-2.0, 6.0, 24.06], [-4.0, 5.99, 25.52], [0.05, 7.88, 26.87], [-1.98, 3.89, 28.41], [-2.89, 6.0, 29.37], [-2.81, 6.02, 7.59], [-5.19, 6.01, 7.59], [-4.0, 10.01, 8.53], [-4.0, 8.01, 9.91], [-2.0, 8.01, 11.32], [-6.0, 6.01, 12.74], [-4.0, 10.0, 14.16], [-4.0, 12.0, 15.57], [-6.0, 8.0, 16.99], [-6.0, 6.0, 18.4], [-4.0, 10.0, 19.82], [-4.0, 8.0, 21.23], [-2.0, 8.0, 22.65], [-2.0, 10.0, 24.06], [-4.02, 10.05, 25.42], [-4.07, 8.1, 26.83], [-2.04, 8.0, 28.16], [-5.45, 5.84, 29.7], [-2.81, 10.02, 7.59], [-5.19, 10.01, 7.59], [0.01, 2.01, 8.53], [0.0, 0.01, 9.91], [-6.0, 8.01, 11.32], [2.0, 2.0, 12.74], [-0.0, 2.0, 14.16], [-0.0, 4.0, 15.57], [2.0, 4.0, 16.99], [-6.0, 10.0, 18.4], [0.0, 2.0, 19.82], [0.0, 0.0, 21.23], [-6.0, 8.0, 22.65], [-6.0, 10.0, 24.06], [0.0, 2.01, 25.56], [-4.04, 11.94, 26.96], [-6.01, 7.93, 28.36], [1.32, 1.93, 29.76], [1.19, 2.02, 7.59], [-1.19, 2.01, 7.59], [0.01, 6.01, 8.53], [0.0, 4.01, 9.91], [2.0, 4.01, 11.32], [-2.0, 2.0, 12.74], [-0.0, 6.0, 14.16], [-0.0, 8.0, 15.57], [-2.0, 4.0, 16.99], [-2.0, 2.0, 18.4], [0.0, 6.0, 19.82], [-0.0, 4.0, 21.23], [2.0, 4.0, 22.65], [2.0, 6.0, 24.06], [0.0, 5.96, 25.43], [0.02, 4.07, 26.97], [2.01, 4.0, 28.48], [-1.28, 2.0, 29.96], [1.19, 6.02, 7.59], [-1.19, 6.01, 7.59], [-6.24, 7.03, 52.89], [-0.1, 1.15, 52.06], [-1.23, 8.33, 52.13], [-3.44, 10.3, 51.21], [-2.59, 5.55, 51.29], [-2.24, 3.35, 51.36], [-4.83, 7.81, 50.36], [0.07, 4.99, 50.11], [-1.31, 2.35, 49.48], [0.92, 2.18, 49.48], [-2.35, 9.37, 49.36], [-4.41, 11.5, 48.46], [-3.43, 4.52, 48.47], [-5.55, 6.59, 47.68], [-0.92, 5.95, 47.38], [-3.04, 8.1, 46.65], [-0.02, 3.09, 46.63], [-2.15, 5.2, 45.69], [2.59, 4.43, 45.68], [-5.18, 10.22, 45.66], [0.37, 6.69, 44.77], [-6.64, 7.68, 44.78], [-4.12, 9.16, 43.89], [-1.91, 8.92, 43.86], [-1.15, 4.19, 43.86], [-3.26, 6.31, 42.92], [1.78, 3.3, 42.9], [-0.38, 5.39, 42.17], [0.31, 0.73, 41.82], [-1.82, 2.88, 41.09], [-2.8, 9.86, 41.06], [3.07, 3.98, 40.13], [-4.18, 7.2, 40.11], [-3.95, 4.99, 40.1], [-6.41, 9.46, 39.21], [-1.41, 6.45, 39.22], [-2.9, 3.93, 38.33], [-0.68, 3.69, 38.3], [-3.92, 10.96, 38.3], [1.97, 5.08, 37.36], [-5.0, 6.07, 37.33], [-7.16, 8.18, 36.62], [-2.5, 7.54, 36.31], [-4.61, 9.67, 35.55], [-1.57, 4.65, 35.53], [-3.72, 6.75, 34.61], [1.06, 6.01, 34.49], [1.25, 3.82, 34.57], [-1.28, 8.31, 33.67], [-0.19, 1.29, 33.6], [2.35, 2.78, 32.79], [-3.48, 10.55, 32.82], [-2.72, 5.58, 32.93], [-4.82, 7.98, 31.8], [0.25, 4.82, 31.69], [-1.96, 6.85, 31.3]], "relaxed_positions_A": [[-4.0, 6.01, 8.53], [-4.0, 4.01, 9.91], [-2.0, 4.01, 11.32], [-2.0, 6.01, 12.74], [-4.0, 6.0, 14.16], [-4.0, 8.0, 15.57], [-2.0, 8.0, 16.99], [-2.0, 6.0, 18.4], [-4.0, 6.0, 19.82], [-4.0, 4.0, 21.23], [-2.0, 4.0, 22.65], [-2.0, 6.0, 24.06], [-4.0, 6.0, 25.51], [0.07, 7.9, 26.85], [-1.96, 3.89, 28.4], [-2.88, 6.0, 29.32], [-2.81, 6.02, 7.59], [-5.19, 6.01, 7.59], [-4.0, 10.01, 8.53], [-4.0, 8.01, 9.91], [-2.0, 8.01, 11.32], [-6.0, 6.01, 12.74], [-4.0, 10.0, 14.16], [-4.0, 12.0, 15.57], [-6.0, 8.0, 16.99], [-6.0, 6.0, 18.4], [-4.0, 10.0, 19.82], [-4.0, 8.0, 21.23], [-2.0, 8.0, 22.65], [-2.0, 10.0, 24.06], [-4.01, 10.06, 25.43], [-4.05, 8.11, 26.83], [-2.0, 7.97, 28.12], [-5.44, 5.75, 29.71], [-2.81, 10.02, 7.59], [-5.19, 10.01, 7.59], [0.01, 2.01, 8.53], [0.0, 0.01, 9.91], [-6.0, 8.01, 11.32], [2.0, 2.0, 12.74], [0.0, 2.0, 14.16], [0.0, 4.0, 15.57], [2.0, 4.0, 16.99], [-6.0, 10.0, 18.4], [0.0, 2.0, 19.82], [0.0, 0.0, 21.23], [-6.0, 8.0, 22.65], [-6.0, 10.0, 24.06], [0.01, 2.02, 25.56], [-3.98, 11.97, 26.98], [-5.96, 7.87, 28.4], [1.3, 2.01, 29.72], [1.19, 2.02, 7.59], [-1.19, 2.01, 7.59], [0.01, 6.01, 8.53], [0.0, 4.01, 9.91], [2.0, 4.01, 11.32], [-2.0, 2.0, 12.74], [0.0, 6.0, 14.16], [0.0, 8.0, 15.57], [-2.0, 4.0, 16.99], [-2.0, 2.0, 18.4], [0.0, 6.0, 19.82], [0.0, 4.0, 21.23], [2.0, 4.0, 22.65], [2.0, 6.0, 24.06], [0.01, 5.96, 25.42], [0.04, 4.07, 26.96], [2.05, 4.06, 28.47], [-1.3, 2.01, 29.98], [1.19, 6.02, 7.59], [-1.19, 6.01, 7.59], [-6.33, 7.03, 52.78], [-0.19, 1.15, 51.95], [-1.32, 8.34, 52.01], [-3.53, 10.3, 51.1], [-2.68, 5.56, 51.18], [-2.33, 3.35, 51.25], [-4.92, 7.81, 50.25], [-0.02, 5.0, 50.0], [-1.4, 2.35, 49.37], [0.83, 2.18, 49.37], [-2.44, 9.37, 49.25], [-4.51, 11.5, 48.34], [-3.52, 4.52, 48.36], [-5.64, 6.59, 47.56], [-1.01, 5.95, 47.27], [-3.14, 8.11, 46.54], [-0.12, 3.09, 46.51], [-2.25, 5.2, 45.58], [2.5, 4.43, 45.56], [-5.27, 10.22, 45.55], [0.27, 6.69, 44.66], [-6.73, 7.68, 44.67], [-4.22, 9.16, 43.78], [-2.0, 8.92, 43.75], [-1.24, 4.19, 43.75], [-3.35, 6.31, 42.81], [1.69, 3.3, 42.78], [-0.47, 5.39, 42.05], [0.21, 0.73, 41.71], [-1.91, 2.88, 40.98], [-2.89, 9.86, 40.95], [2.98, 3.98, 40.01], [-4.27, 7.2, 40.0], [-4.04, 4.99, 39.99], [-6.5, 9.46, 39.1], [-1.5, 6.46, 39.1], [-2.99, 3.93, 38.22], [-0.78, 3.69, 38.19], [-4.02, 10.96, 38.19], [1.88, 5.08, 37.24], [-5.09, 6.07, 37.22], [-7.26, 8.18, 36.48], [-2.59, 7.54, 36.23], [-4.69, 9.66, 35.39], [-1.66, 4.64, 35.43], [-3.8, 6.74, 34.53], [0.94, 5.95, 34.36], [1.11, 3.77, 34.25], [-1.31, 8.26, 33.61], [-0.31, 1.2, 33.46], [2.25, 2.61, 32.52], [-3.59, 10.5, 32.55], [-2.82, 5.59, 32.84], [-4.83, 7.85, 31.74], [0.1, 4.82, 31.48], [-1.99, 6.86, 31.25]], "largest_force_eV_per_A": 0.061}, "run_times": ["structure search with the learned potential PET-MAD and D3 (128 atoms): 205 s on 16 vCPUs (Intel Xeon).", "r²SCAN+rVV10 potentials and edges of a bulk crystal in our DFT code, 2 runs (2 to 14 atoms): 3 to 8 s each on 16 vCPUs (AMD EPYC).", "HSE06 band edges of a bulk crystal in our DFT code, 2 runs (2 to 14 atoms): 4 to 17 s each on 16 vCPUs (AMD EPYC).", "r²SCAN+rVV10 relaxation of a slab in our DFT code, 3 runs (56 to 128 atoms): 67 to 775 s each on 16 vCPUs (AMD EPYC).", "r²SCAN+rVV10 single point of a slab in our DFT code, 3 runs (56 to 128 atoms): 42 to 186 s each on 16 vCPUs (AMD EPYC, Intel Xeon)."]}